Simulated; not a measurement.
{"formula": "K3ZrSe3", "space_group": "C2/m", "property": "orbital make-up of the electronic states", "method": {"name": "r²SCAN+rVV10, with Löwdin's projections of the states", "program": "our DFT code", "known_error": "In our tests on 61 crystals, our DFT code and VASP agreed within 0.05 eV on a centre and 1 point on a share nine times in ten, but another choice of orbitals often changes a share by 10 to 60% of itself, and typically moves a centre by 0.1 eV, or by 0.3 for an early metal's d and 0.7 for a metal's p."}, "notes": ["Our DFT code projects the states on free atoms' orbitals, made orthogonal by Löwdin's method, and our own script averages over energy, so counts and shares are approximate.", "A shell's centre is the mean energy of the middle 80% of its filled states, over all its element's atoms, and its marks are the means around their 10% and 90% points. Its count includes its share of the bonds, so a formally empty shell has one too.", "Energies are from the valence-band top, and states are counted down to −17 eV. A shell may have gaps between its marks, so its centre is a mean and needn't be a level. Weight in a distant band can pull a mark far out, and the centre too.", "The shares of the highest filled and the lowest empty state are means over any states that are degenerate with them. Those within 0.3 eV can differ, since a flatter band nearby can outweigh that state.", "These states are calculated without spin–orbit coupling, which would split Se 4p."], "caution": "Some of these results are doubtful; see the notes after them.", "structure": {"cell": {"a": 8.866, "b": 13.456, "c": 8.078, "beta": 103.05}, "sites": [["K", "4g", 0, 0.1699, 0], ["K", "4h", 0, 0.2684, 0.5], ["K", "4i", 0.3939, 0, 0.1337], ["Zr", "4i", 0.1607, 0, 0.6387], ["Se", "4i", 0.1178, 0, 0.3061], ["Se", "8j", 0.2023, 0.3449, 0.2215]], "relaxed_in": "r²SCAN+rVV10", "starting_structure": "a guess, made by putting other elements into a known structure and scaling its cell"}, "values": {"filled_shells": {"K 3p": {"electrons_per_atom": 6.0, "centre_eV": -15.48, "lower_mark_eV": -15.8, "upper_mark_eV": -15.2}, "Zr 4d": {"electrons_per_atom": 3.0, "centre_eV": null, "lower_mark_eV": null, "upper_mark_eV": -0.1}, "Se 4p": {"electrons_per_atom": 5.0, "centre_eV": -3.41, "lower_mark_eV": -4.3, "upper_mark_eV": -2.7}}, "shares_within_0.3_eV_of_the_valence_band_top_percent": {"Zr 4d": 80, "Se 4p": 7, "the rest": 13}, "shares_within_0.3_eV_of_the_conduction_band_bottom_percent": {"Zr 4d": 40, "Se 4p": 12, "the rest": 48}, "shares_of_the_highest_filled_state_percent": {"Zr 4d": 83, "Se 4p": 8, "the rest": 8}, "shares_of_the_lowest_empty_state_percent": {"Zr 4d": 12, "Se 4p": 5, "the rest": 84}}, "ground_state": {"method": "r²SCAN+rVV10", "program": "our DFT code", "energy_above_hull_meV_per_atom": 48, "magnetic_order": "none"}, "notes_on_the_results": {"notes": ["Part of Zr 4d lies far down, among the s bands, which pull its lower mark down to −7.7 eV, and can pull its centre too, which comes out at −2.92 eV, so neither is given as a value.", "The highest energy at which K 3p holds most of the states is −15.11 eV, and the next band begins 1.20 eV above that.", "The rest of the states lies in shells that aren't named, such as most elements' outer s, or in no orbital, as between the atoms. At the conduction-band bottom it is so large that the named shells are a poor description. Most metals' empty p shells aren't projected on, so their neighbours' counts and shares take in part of that weight.", "The remaining notes are on the crystal's structure and ground state.", "At its size, the gap in r²SCAN+rVV10 is typically 20 to 40% too narrow, by our tests, and can be under half the real one."]}, "run_times": {"this_property": ["Our DFT code, r²SCAN+rVV10 single point with density of states (14 atoms, 4×4×4 k-mesh, 448-point k-mesh for the density of states): 1.9 min on 16 vCPUs (Intel Xeon)."]}}